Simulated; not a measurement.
{"title": "Ordered monolayers of R–SiMe₂(NMe₂) (R = 11-hydroxyundecyl) on β-Si₃N₄(0001) with 6.0 OH and 6.0 NH per nm²", "method": "Plane-wave PAW DFT in VASP 6.6.1, at 0 K with no vibrations. rev-vdW-DF2 relaxed the structures, and r²SCAN+rVV10, optB88-vdW and BEEF-vdW are single points on those. The three vdW-DFs use VASP's recommended PAW datasets at 500 eV, and r²SCAN+rVV10 harder ones at 600 eV. The single points have real-space projectors, a dipole correction and on a metal a finer mesh of k-points than the relaxations. Smearing is Gaussian, of 0.15 eV on a metal and otherwise 0.03, and energies are extrapolated to none. At each density, rigid molecules with extended chains were packed from random starts, the learned potential PET-MAD-S with D3 relaxed and varied the best of those, and DFT relaxed the lowest few. The free molecule is the lowest of up to four conformers, with its chain extended.", "known_errors": "This kind of calculation missed our marks against measured monolayers, each of which was compared at its measured density, or else at the one with the lowest energy per molecule. For 33 layers the change of work function was off by 0.5 to 0.6 eV (69 to 87%, by the functional), mostly too negative, which is about as poor as guessing one value. Only 8 of those were measured from a clean face, and there rev-vdW-DF2 was off by 0.4 eV (56%). The tilts of 22 were off by 23° (109%), mostly too large. The thicknesses of 13 were off by 18%, and the densities of 18 by 19%, both mostly too small. The energies are unchecked. A second, harder search of 55 random layers found a packing over 0.1 eV lower for 3 of them, by up to 0.3 eV (16%). It moved their changes of work function, which depend strongly on the packing, by about 0.14 eV (12%) on average, and by up to 1.6 eV. Finer k-points moved 16 layers' energies by at most 0.02 eV (0.3% on average). The layer is a perfect crystal with at most three molecules in its cell, on a flat face. So small a cell can space the heads unevenly, which overstates a layer's crowding. A real layer has disordered chains, domains and pinholes, and may rebuild the face, as thiolates do on Cu, Ag and Au by binding adatoms. The search started from the stated form of the head, with acidic protons free to move, so another form may be lower. No barrier to forming the layer, or to its falling apart, was calculated. The energies leave out the entropy that a gas loses on binding, and any solvent, so they don't by themselves say which density forms. ", "face": {"name": "β-Si₃N₄(0001) with 6.0 OH and 6.0 NH per nm²", "made": "The slab was cut from the bulk crystal, with five atomic planes. Its lowest layers are held at the bulk's places, and their cut bonds are capped with H. Its top was annealed with the learned potential PET-MAD-S 1.6, and r²SCAN+rVV10 then chose among several forms. It keeps the lattice constants of r²SCAN+rVV10, and was relaxed again in each layer's own cell.", "caveat": "The crystal's own narrow channels run straight through the slab, to its held back. Its lowest empty level lies at its back.", "known_error": "The values are for the face as it was prepared, unless a doubt says otherwise."}, "molecule": {"formula": "C₁₅H₃₅NOSi", "smiles": "CN(C)[Si](C)(C)CCCCCCCCCCCO", "R": "11-hydroxyundecyl"}, "equation": "O–H* + R–SiMe₂(NMe₂) → O–SiMe₂R* + HNMe₂", "notation": "* marks what is on the face, and a negative energy is downhill from the clean face and the gas. A tilt is from the face's normal, and the thickness runs from the clean face's highest atom to each molecule's highest, both other than H, and is averaged over the cell's molecules. The change of work function is that of the vacuum level over the face, against that under the slab. It leaves out band bending.", "layers": [{"molecules_per_nm²": 2.0, "area_per_molecule_Å²": 50.0, "molecules_in_the_cell": 1, "k_points": "3×3", "energy_per_area_in_rev-vdW-DF2_eV_per_nm²": -3.2, "tilt_of_each_tail_degrees": [67], "thickness_Å": 7.7, "gauche_bonds_within_the_cell's_tails": 0, "each_molecule's_bonds_to_the_face_Å": ["Si–O 1.68"], "packings_relaxed_with_the_potential": 80, "DFT's_other_packings_above_it_eV_per_molecule": [0.03, 0.04]}], "structure_of_one_layer": {"molecules_per_nm²": 2.0, "cell_Å": [[6.579, 3.798, 0.0], [-6.579, 3.798, 0.0], [0.0, 0.0, 48.0]], "atoms_Å": ["Si 1.52 2.21 2.20 held", "H 1.97 1.46 1.00 held", "Si 3.91 4.01 2.20 held", "H 4.33 4.77 1.00 held", "Si 1.15 5.18 2.20 held", "H 0.28 5.16 1.00 held", "N 2.19 3.80 2.20 held", "N -0.20 2.39 2.20 held", "H -0.66 2.73 1.36 held", "N -1.97 6.22 2.20 held", "H -2.03 5.66 1.36 held", "N -4.41 2.78 2.20 held", "H -3.89 3.00 1.36 held", "Si -1.52 5.39 3.65 held", "Si -3.91 3.59 3.65 held", "Si -1.15 2.42 3.65 held", "N -2.19 3.80 3.65 held", "N 0.20 5.20 3.65 held", "N 1.97 1.37 3.65 held", "N 4.41 4.82 3.65 held", "Si 1.51 2.21 5.11", "Si 3.91 4.00 5.12", "Si 1.15 5.19 5.11", "N 2.19 3.80 5.14", "N -0.22 2.39 5.11", "N -1.96 6.21 5.11", "N -4.39 2.79 5.11", "Si -1.50 5.38 6.59", "Si -3.91 3.60 6.57", "Si -1.15 2.40 6.59", "N -2.19 3.79 6.68", "N 0.22 5.24 6.58", "N 1.97 1.38 6.56", "N 4.41 4.79 6.59", "Si 1.54 2.21 8.04", "Si 3.92 4.02 8.08", "Si 1.14 5.15 8.06", "N 2.21 3.79 8.20", "N -0.14 2.41 7.96", "H -0.60 2.75 8.81", "N -2.01 6.22 8.03", "H -2.53 5.58 8.65", "N -4.38 2.73 8.00", "H -3.57 2.63 8.63", "O 2.07 1.34 9.35", "H -4.70 4.18 9.20", "O 4.41 4.87 9.38", "O 0.16 5.19 9.38", "H -0.62 5.77 9.19", "Si -2.31 1.34 11.04", "C -3.99 0.77 11.62", "C -2.11 3.19 11.23", "C -0.97 0.42 12.00", "C 0.27 1.25 12.38", "C 1.22 0.52 13.33", "C 2.50 1.30 13.62", "C 3.45 0.57 14.59", "C 4.86 1.16 14.62", "C 5.81 0.42 15.57", "C 7.25 0.91 15.45", "C 8.23 0.22 16.39", "C 9.68 0.67 16.16", "C 10.67 -0.01 17.09", "O 11.99 0.42 16.73", "H -4.14 -0.30 11.41", "H -4.06 0.91 12.71", "H -4.82 1.32 11.15", "H -1.14 3.56 10.84", "H -2.14 3.44 12.30", "H -2.91 3.76 10.74", "H -1.45 0.05 12.93", "H -0.66 -0.49 11.45", "H -0.04 2.20 12.86", "H 0.82 1.54 11.46", "H 0.68 0.30 14.27", "H 1.49 -0.47 12.89", "H 2.25 2.29 14.03", "H 3.03 1.49 12.67", "H 3.51 -0.50 14.30", "H 3.01 0.57 15.61", "H 4.82 2.23 14.89", "H 5.28 1.13 13.60", "H 5.77 -0.66 15.37", "H 5.46 0.54 16.62", "H 7.29 2.01 15.62", "H 7.58 0.76 14.40", "H 8.16 -0.88 16.24", "H 7.94 0.41 17.44", "H 9.98 0.45 15.12", "H 9.76 1.76 16.29", "H 10.44 0.25 18.14", "H 10.58 -1.11 16.99", "H 12.64 -0.07 17.26"]}, "run_times": ["rev-vdW-DF2 relaxation of a molecule in VASP, with the learned potential PET-MAD-S choosing the steps, 4 runs (53 atoms): 530 to 924 s each on 32 vCPUs (AMD EPYC, Intel Xeon).", "single points of a molecule in VASP, in rev-vdW-DF2, optB88-vdW, BEEF-vdW (53 atoms): 511 s on 32 vCPUs (Intel Xeon).", "single points of a molecule in VASP, in r²SCAN+rVV10 (53 atoms): 487 s on 32 vCPUs (Intel Xeon).", "rev-vdW-DF2 relaxation of a molecule in VASP, with the learned potential PET-MAD-S choosing the steps (10 atoms): 458 s on 8 vCPUs (AMD EPYC).", "single points of a molecule in VASP, in rev-vdW-DF2, optB88-vdW, BEEF-vdW (10 atoms): 708 s on 8 vCPUs (AMD EPYC).", "single points of a molecule in VASP, in r²SCAN+rVV10 (10 atoms): 599 s on 8 vCPUs (AMD EPYC).", "search over packings with the learned potential PET-MAD-S and D3 (93 atoms): 541 s on 16 vCPUs (AMD EPYC).", "rev-vdW-DF2 relaxation in VASP, with the learned potential PET-MAD-S choosing the steps, 3 runs (93 atoms): 432 to 594 s each on 32 vCPUs (AMD EPYC, Intel Xeon).", "rev-vdW-DF2 relaxation in VASP, with the learned potential PET-MAD-S choosing the steps, 2 runs (50 atoms): 711 to 718 s each on 16 vCPUs (AMD EPYC).", "single points in VASP, in rev-vdW-DF2, optB88-vdW, BEEF-vdW (93 atoms): 443 s on 32 vCPUs (AMD EPYC).", "single points in VASP, in r²SCAN+rVV10, 2 runs (50 to 93 atoms): 387 to 800 s each on 32 vCPUs (AMD EPYC).", "single points in VASP, in rev-vdW-DF2, with spin (93 atoms): 427 s on 32 vCPUs (Intel Xeon).", "single points in VASP, in rev-vdW-DF2, optB88-vdW, BEEF-vdW (50 atoms): 761 s on 16 vCPUs (AMD EPYC)."]}